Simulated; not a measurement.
{"material": "amorphous Si₉₁Sc₉ oxide", "family": "silicate, aluminate and oxynitride glasses", "design": {"Al": 0, "Mg": 0, "Sr": 0, "La": 0, "Y": 0, "Sc": 9, "Ta": 0, "Ti": 0, "nitrogen": 0}, "nominal_atomic_percent": {"Si": 30.8, "Sc": 3.05, "O": 66.16}, "method": "One small cell of this glass, which a learned potential quenched from the melt. r²SCAN in the DFT code relaxed the atoms without spin, in a cell whose volume the potential had set, and HSE06 was run on the result. A gap lies between a cell's highest filled and lowest empty levels at Γ, so tail and defect states count. The formation energy is from the elements' crystals and O₂ and N₂ molecules, with no correction. The quench is many orders of magnitude faster than any real melt's, and the glass has no hydrogen or pores, so a deposited film may be denser or lighter. This composition may crystallise or unmix when it is really melted.", "check_against_measurements": "None of these values has been checked against measurements.", "atoms_in_the_cell": {"O": 53, "Sc": 2, "Si": 25}, "shows_crystalline_order": false, "formation_energy_ev_per_atom": -2.97, "r2scan_gap_ev": 5.391, "hse06_gap_ev": 6.582, "relaxation": {"converged": true, "steps": 5, "energy_change_ev": -0.072, "largest_force_left_ev_per_angstrom": 0.07}, "structure_from_the_learned_potential": {"cubic_cell_side_angstrom": 10.631, "positions_angstrom": {"O": [[4.515, 8.195, 5.494], [1.735, 0.42, 8.382], [7.629, 7.266, 1.763], [5.521, 5.601, 1.658], [4.912, 4.171, 7.831], [1.782, 6.057, 1.998], [8.064, 1.349, 5.056], [3.911, 10.395, 6.943], [5.903, 10.574, 5.441], [2.453, 4.064, 3.501], [8.346, 9.509, 2.899], [0.707, 5.74, 4.44], [3.408, 4.623, 0.417], [5.012, 5.371, 5.62], [5.922, 4.214, 10.161], [9.959, 1.613, 6.999], [3.346, 3.26, 5.882], [5.102, 8.271, 1.874], [1.492, 9.82, 6.198], [0.987, 8.656, 3.98], [9.98, 9.822, 8.765], [1.316, 9.323, 10.311], [4.48, 0.237, 1.703], [9.763, 10.187, 5.284], [9.111, 7.056, 3.854], [7.436, 4.647, 7.891], [8.229, 0.828, 9.865], [3.258, 6.498, 4.085], [3.589, 1.77, 3.625], [2.51, 9.046, 2.015], [9.208, 5.422, 5.991], [4.945, 2.906, 1.576], [8.027, 7.175, 7.506], [8.932, 1.842, 1.571], [7.537, 8.901, 9.388], [0.798, 4.806, 10.578], [9.79, 5.502, 8.619], [5.874, 2.726, 5.741], [5.963, 6.556, 8.951], [0.377, 0.039, 2.473], [6.152, 1.499, 3.367], [9.424, 3.255, 9.935], [7.979, 10.569, 7.337], [0.933, 3.591, 8.257], [1.272, 2.132, 4.993], [10.338, 8.199, 1.795], [3.877, 9.104, 10.431], [2.591, 8.502, 8.208], [2.392, 6.858, 10.21], [10.476, 7.697, 6.035], [5.889, 8.782, 7.503], [0.163, 1.126, 10.397], [5.982, 6.879, 3.83]], "Sc": [[9.23, 0.602, 3.061], [1.171, 2.181, 6.988]], "Si": [[10.021, 6.463, 5.042], [8.648, 5.67, 7.5], [8.391, 10.191, 8.879], [4.95, 4.339, 0.819], [2.566, 8.386, 9.827], [4.821, 3.883, 6.247], [5.102, 9.471, 6.304], [0.346, 9.078, 5.376], [6.082, 7.023, 2.216], [6.06, 4.917, 8.72], [2.026, 5.623, 3.523], [0.919, 9.17, 2.432], [3.993, 9.35, 1.415], [4.766, 1.607, 2.514], [4.69, 6.738, 4.783], [2.092, 5.563, 0.49], [8.862, 8.03, 2.552], [0.603, 10.51, 9.513], [2.618, 2.776, 4.445], [6.411, 1.401, 4.955], [10.571, 4.251, 9.324], [2.484, 9.892, 7.43], [8.967, 0.635, 6.254], [9.299, 1.811, 0.02], [6.827, 7.829, 8.371]]}}, "structure_relaxed_by_dft": {"cubic_cell_side_angstrom": 10.631, "positions_angstrom": {"O": [[4.511, 8.197, 5.476], [1.718, 0.391, 8.375], [7.639, 7.268, 1.751], [5.499, 5.634, 1.64], [4.941, 4.191, 7.829], [1.775, 6.023, 2.017], [8.053, 1.342, 5.067], [3.89, 10.366, 6.952], [5.875, 10.591, 5.451], [2.476, 4.052, 3.523], [8.406, 9.503, 2.879], [0.711, 5.726, 4.458], [3.409, 4.632, 0.403], [5.042, 5.389, 5.609], [5.928, 4.21, 10.167], [9.922, 1.596, 7.008], [3.376, 3.29, 5.896], [5.123, 8.294, 1.859], [1.489, 9.801, 6.194], [0.955, 8.657, 3.96], [9.958, 9.813, 8.777], [1.293, 9.336, 10.337], [4.466, 0.251, 1.717], [9.774, 10.199, 5.255], [9.12, 7.05, 3.847], [7.466, 4.662, 7.92], [8.219, 0.857, 9.814], [3.258, 6.497, 4.082], [3.617, 1.772, 3.665], [2.513, 9.022, 2.008], [9.219, 5.427, 5.999], [4.935, 2.934, 1.606], [8.038, 7.18, 7.52], [8.908, 1.826, 1.542], [7.511, 8.917, 9.394], [0.795, 4.796, 10.587], [9.824, 5.518, 8.614], [5.883, 2.739, 5.729], [5.977, 6.56, 8.963], [0.377, 0.028, 2.414], [6.163, 1.494, 3.361], [9.406, 3.279, 9.927], [7.98, 10.523, 7.313], [0.928, 3.575, 8.267], [1.314, 2.119, 5.044], [10.364, 8.153, 1.775], [3.864, 9.127, 10.432], [2.567, 8.477, 8.24], [2.372, 6.879, 10.263], [10.463, 7.703, 6.025], [5.884, 8.765, 7.488], [0.14, 1.149, 10.357], [5.984, 6.897, 3.811]], "Sc": [[9.255, 0.6, 3.029], [1.123, 2.152, 7.025]], "Si": [[10.026, 6.464, 5.039], [8.67, 5.684, 7.507], [8.373, 10.195, 8.868], [4.946, 4.353, 0.819], [2.54, 8.397, 9.862], [4.845, 3.908, 6.243], [5.089, 9.465, 6.3], [0.335, 9.078, 5.359], [6.094, 7.036, 2.204], [6.083, 4.922, 8.732], [2.031, 5.602, 3.543], [0.917, 9.154, 2.404], [3.996, 9.357, 1.415], [4.767, 1.621, 2.529], [4.695, 6.739, 4.763], [2.086, 5.555, 0.507], [8.892, 8.01, 2.533], [0.578, 10.512, 9.515], [2.645, 2.775, 4.487], [6.409, 1.409, 4.951], [10.568, 4.254, 9.329], [2.462, 9.856, 7.438], [8.959, 0.61, 6.24], [9.281, 1.825, 10.63], [6.831, 7.831, 8.377]]}}, "run_times": ["a learned potential's quench at 7 K/ps in LAMMPS, 4 melts to a run, 4 runs (399 atoms): 3,939 to 4,298 s each on 4 vCPUs (AMD EPYC).", "a learned potential's quench of 6 small cells in LAMMPS (80 atoms): 202 s on 4 vCPUs (AMD EPYC).", "r²SCAN relaxation, 6 runs (80 to 82 atoms): 20 to 46 s each on 16 vCPUs (AMD EPYC, Intel Xeon).", "r²SCAN single point, 6 runs (80 to 82 atoms): 6 to 11 s each on 16 vCPUs (AMD EPYC, Intel Xeon).", "HSE06 single point, 6 runs (80 to 82 atoms): 11 to 22 s each on 16 vCPUs (AMD EPYC, Intel Xeon)."]}